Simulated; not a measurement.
{"reaction": "Ta(OH)2F3 + H2O → Ta(OH)3F2 + HF", "what": "Protolysis in the gas: the OH of H2O takes the place of F on Ta, and that leaves with its H.", "about": "One reaction of two uncharged molecules in the gas. The first is a precursor for atomic layer or chemical vapour deposition, a fragment of one or the product of its earlier exchanges, and the other a co-reactant, etchant, by-product or radical that it may meet. Such reactions run where doses overlap, and are only analogues of those on a surface. The reaction was listed by rule, so the same pair may react faster in another way, and its molecules may never have been made. Each is taken as a monomer, though some, such as BH3 and many of Al's, dimerise. Formulas show which atoms are joined, and no multiple bonds.", "method": {"program": "PySCF 2.15.1, in Gaussian basis sets with density fitting. Elements beyond Kr have scalar-relativistic core potentials, and lighter ones no relativity.", "search": "The learned potential OrbMol-v2 searched each molecule's shapes, conformers and spins. It sought the path from random guesses with the bonds half made, and by drawing the free molecules together, and followed each saddle down on both sides. Isomers of one complex are taken to interconvert freely.", "structures": "The lowest few forms of each molecule and the lowest path's saddles were relaxed in ωB97X-D3(BJ), in def2-TZVP with def2-SVP on C and H. So were that path's intermediates, and the reactants' complex and the deepest one where the potential binds them by over 34 kJ/mol, in one whole spin. That functional also gave the harmonic vibrations (by finite differences), the dipoles, the Mayer bond orders and the Hirshfeld charges, whose free atoms are spherical, spin-restricted Hartree–Fock ones.", "energies": "Single points on those structures in def2-TZVPD, with no counterpoise correction. ωB97M-V is the main method, and each molecule has the spin that is lowest in it. Open shells are unrestricted, and so is a singlet saddle, pair's complex or molecule with a partly filled d shell, where ωB97X-D3(BJ) finds that lower. Those states were tested for stability only in that functional, from which the others start. The d⁰ molecules of Cr, Ru and Os were tested too, unless a doubt says otherwise, but are taken as open shells only where all four functionals prefer that by 8 kJ/mol or more, since exact exchange favours it. Other singlet molecules are restricted and untested. r²SCAN has no exact exchange, and usually puts barriers too low. Spin–orbit coupling is left out, but for the levels of free O, OH and halogen atoms, which are from separate first-order PBE0 runs in our DFT code.", "CCSD(T)": "On restricted Hartree–Fock orbitals with a frozen core, in def2-TZVPP, plus MP2's change on going to def2-QZVPP. It isn't extrapolated to a complete basis. Transition metals' outer s and p shells, and the d shells of Ga to Br and In to I, are correlated in these valence bases with no counterpoise correction, which overbinds their saddles and complexes (by up to 26 kJ/mol, or 39%, in a few tests in MP2).", "thermal_terms": "Ideal gases at 1 bar, of rigid rotors with unscaled harmonic vibrations, each in one conformer. The entropy of modes under about 100 cm⁻¹ is damped by Grimme's formula. All the methods share these terms.", "rates": "Transition-state theory from the free reactants over each saddle, with Eckart's tunnelling. That is in series with their meeting, as hard spheres 5 Å across, and with the products' parting, by detailed balance with such a meeting (or for a single product, with its falling apart at kT/h). They're forward rates, in the limit of high pressure, with any complex in a steady state. An error of 10 kJ/mol changes one eightfold at 300 °C. The shared entropies' error can be tenfold too, and isn't in the spread."}, "known_errors": ["Against measurements on small molecules, ωB97M-V missed three of our five marks. Its reaction enthalpies are off by 7 kJ/mol on average (8%) in 27 cases with no transition metal, which passed, and by 20 (24%) in 14 with one, which missed. Its 16 rates of abstraction are off threefold on average, which passed. Its 12 other rates are off twentyfold, and their changes between like cases by 106%, which missed. The worst are its only two of transition metals: Ti(NMe2)4 with NH3 is ten million times too slow, for no known reason, and Fe(CO)4 with H2, which changes spin, 20,000 times too fast. Its 20 activation energies are off by 7 kJ/mol (42%), which missed. In that order CCSD(T), which lacks that Ti case, is off by 6%, 16%, elevenfold, eightfold and 21%. Four more cases have no calculated rate. Nearly all the rates are of silanes and germanes, and none is of Mo, W, Ru, Rh or Ir, nor of an exchange between centres, a silylation, an addition to an oxo or a transfer of O.", "In 47 random cases with a rate, most of them small, a separate search from other random starts gave one over ten times higher in 1 (2%), by 300,000 times, and over ten times lower in 2.", "DFT refines only the potential's lowest saddle for a stage, unless that fails. "], "molecules": {"Ta(OH)2F3": {"spin": "singlet", "reacting_bonds": ["Ta–F 1.89 Å, order 0.99"], "charges_e": ["Ta +0.96"], "dipole_D": 1.95, "symmetry_number": 2}, "H2O": {"spin": "singlet", "reacting_bonds": ["H–O 0.96 Å, order 1.00"], "dipole_D": 2.05, "symmetry_number": 2}, "Ta(OH)3F2": {"spin": "singlet", "reacting_bonds": ["Ta–O 1.91 Å, order 1.15"], "charges_e": ["Ta +0.92"], "dipole_D": 1.9, "symmetry_number": 1}, "HF": {"spin": "singlet", "reacting_bonds": ["H–F 0.93 Å, order 0.97"], "dipole_D": 1.9, "symmetry_number": 1}}, "reaction_enthalpy_at_298_K_kJ_mol": {"ωB97M-V": 38.8, "PW6B95-D3(BJ)": 36.6, "PBE0-D3(BJ)": 37.2, "r²SCAN-D4": 41.6, "CCSD(T)": 34.4, "range": "7.2 kJ/mol, 19% of their mean size", "signs": "agree"}, "of_which_zero_point_kJ_mol": -0.8, "reaction_entropy_at_298_K_J_mol_K": -9.4, "ωB97M-V_reaction_free_energy_at_1_bar_kJ_mol": {"100 °C": 42.3, "200 °C": 43.1, "300 °C": 43.8, "400 °C": 44.3}, "paths": [{"whole_spin": "singlet", "tries": 312, "path": "The lowest found. A lower one may exist.", "stages": [{"saddle_between": "the reactants' complex and the products' complex, by descents in DFT", "imaginary_mode_cm-1": "183i", "enthalpy_over_the_free_reactants_at_298_K_kJ_mol": {"ωB97M-V": 13.5, "PW6B95-D3(BJ)": 14.1, "PBE0-D3(BJ)": 17.3, "r²SCAN-D4": 12.9, "CCSD(T)": 10.9, "range": "6.4 kJ/mol, 47% of their mean size", "signs": "agree"}, "of_which_zero_point_kJ_mol": 3.6, "entropy_at_298_K_J_mol_K": -137.5, "parting": ["Ta–F 2.50 Å, order 0.17", "H–O 2.58 Å, order 0.00"], "forming": ["Ta–O 1.94 Å, order 1.12", "H–F 0.94 Å, order 0.92"], "charge_on_the_first_reactants_atoms_e": -0.04, "structure_Å": "Ta 0.00 0.00 0.00; F -0.51 -1.66 -0.81; F 0.99 0.39 -2.26; F 0.96 1.64 0.10; O -1.49 0.81 -0.85; H -1.99 0.74 -1.67; O -0.64 -0.17 1.76; H -0.16 -0.49 2.53; O 1.75 -0.83 0.09; H 1.87 -1.73 -0.22; H 1.81 0.73 -1.96"}], "lowest_complexes_found": [{"what": "the reactants' complex", "enthalpy_over_the_free_reactants_at_298_K_kJ_mol": {"ωB97M-V": -72.0, "PW6B95-D3(BJ)": -69.2, "PBE0-D3(BJ)": -65.5, "r²SCAN-D4": -71.6, "range": "6.5 kJ/mol, 9% of their mean size", "signs": "agree"}, "entropy_at_298_K_J_mol_K": -138.8, "parting": ["Ta–F 1.91 Å, order 0.96", "H–O 0.97 Å, order 0.96"], "forming": ["Ta–O 2.32 Å, order 0.33", "H–F 2.44 Å, order 0.00"], "charge_on_the_first_reactants_atoms_e": -0.24}]}], "rates": {"°C": [100, 200, 300, 400], "log10_rate_constant_cm3_per_molecule_and_s": {"ωB97M-V": [-15.7, -14.9, -14.5, -14.1], "PW6B95-D3(BJ)": [-15.7, -15.0, -14.5, -14.2], "PBE0-D3(BJ)": [-16.1, -15.3, -14.8, -14.4], "r²SCAN-D4": [-15.8, -14.9, -14.4, -14.1], "CCSD(T)": [-15.2, -14.6, -14.2, -13.9], "range": [0.9, 0.7, 0.6, 0.5]}, "ωB97M-V_log10_chance_per_collision": [-6.4, -5.7, -5.3, -5.0], "ωB97M-V_limited_at_300_°C_by": "a saddle", "ωB97M-V_tunnelling_factor_at_the_highest_saddle": [1.0, 1.0, 1.0, 1.0]}, "run_times": ["search over shapes, conformers and spins, with the learned potential OrbMol-v2, 4 runs (2 to 9 atoms): 12 to 50 s each on 4 vCPUs (AMD EPYC, Intel Xeon).", "ωB97X-D3(BJ) relaxations and vibrations, and single points in four functionals, in PySCF, 2 runs (8 to 9 atoms): 789 to 794 s each on 8 vCPUs (AMD EPYC).", "ωB97X-D3(BJ) relaxations and vibrations, and single points in four functionals, in PySCF, 2 runs (2 to 3 atoms): 10 to 18 s each on 4 vCPUs (AMD EPYC).", "search for a reaction's path, with the learned potential OrbMol-v2, 2 runs (11 atoms): 280 to 738 s each on 16 vCPUs (AMD EPYC).", "ωB97X-D3(BJ) saddle search and vibrations, and single points in four functionals, in PySCF (11 atoms): 2,994 s on 8 vCPUs (AMD EPYC).", "ωB97X-D3(BJ) relaxation of a complex, its vibrations, and single points in four functionals, in PySCF (11 atoms): 642 s on 8 vCPUs (Intel Xeon).", "CCSD(T) in a triple-zeta basis, and MP2 in that and a quadruple-zeta one, in PySCF, 2 runs (9 to 11 atoms): 1,039 to 1,703 s each on 16 vCPUs (AMD EPYC).", "CCSD(T) in a triple-zeta basis, and MP2 in that and a quadruple-zeta one, in PySCF (8 atoms): 875 s on 8 vCPUs (AMD EPYC).", "CCSD(T) in a triple-zeta basis, and MP2 in that and a quadruple-zeta one, in PySCF, 2 runs (2 to 3 atoms): 4 to 5 s each on 4 vCPUs (AMD EPYC)."]}